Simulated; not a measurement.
{"material": "Fm-3m BaO(100) on P6₃/mmc Na₃Sb(0001)", "family": "junctions of semiconductors and insulators", "design": {"substrate": "Na3Sb", "film": "BaO", "fit": 1}, "method": "One abrupt interface between two stoichiometric slabs in vacuum, at 0 K, with the film strained to the substrate. Indices are on the axes of each space group's standard setting. Each crystal was relaxed beforehand in r²SCAN+rVV10 in VASP. The learned potential PET-MAD ranked its faces and endings, and with D3 chose the arrangement, and but for magnetic metals and some other magnets set the film's thinning and inner displacements and each slab's far face, which DFT holds as they are. r²SCAN+rVV10 in our DFT code (PAW, 480 eV, dipole correction) relaxed up to 6 Å on each side of the interface, and the same atoms of each slab alone, for up to three pairs of endings. The values are those of the pair with the highest work of separation less the cost of its two cuts, which is the potential's less what the bare slabs gain in DFT. Band edges are those of the unstrained bulk crystals in HSE06, plus any spin–orbit shift from r²SCAN in VASP, lined up by the atoms' potentials in each slab's middle, and followed to the interface along any field there.", "check_against_measurements": {"summary": "The valence offsets were compared with published measurements on 103 pairs, whatever face was measured, and the conduction offsets on 40, many of them derived from measured gaps. They were 0.91 and 0.93 eV off (root mean square). Half of the valence offsets were within 0.38 eV, but 19 missed by over 1 eV, and the worst by 3.9 eV. Sorted afterwards, those with a face that is said to be made neutral by a partly filled plane, or with a warning of a field, did no better than predicting no change, and those with a gap of over 6 eV were about 1.2 eV off. The work and the dipole are unchecked. About a fifth of the library was added after this comparison: most of its magnets, ordered alloys and semimetals, every crystal of over 24 atoms, and those with Pr, Nd or a noble gas.", "properties": {"valence offset": {"bar": "missed, with a mean error in a change of 0.92 eV, against a bar of 0.35 and 1.76 for predicting no change", "least_change_taken_as_resolved": "0.95 eV"}, "conduction offset": {"bar": "missed, with a mean error in a change of 0.70 eV, against a bar of 0.35 and 1.42 for predicting no change", "least_change_taken_as_resolved": "0.95 eV"}}}, "known_limit": "Our DFT code often warns that a k-mesh, which is shifted off Γ, lacks the crystal's symmetry. For 107 bulk crystals with that warning, the HSE06 gaps were within 0.1 eV of VASP's. Its effect on the slabs is untested.", "warnings": ["Nothing tests how far the two crystals would react in time, or whether this interface could be grown. Other faces, endings or oxygen contents can give very different values."], "caution": "Some of these results are doubtful; see the notes after them.", "substrate": {"formula": "Na3Sb", "space_group": "P6_3/mmc", "lattice_lengths_A": [5.298, 5.298, 9.427], "face": "(0001)", "cells_in_the_ending": 1, "outer_planes_before_relaxing": "Na, NaSb at 1.6 Å", "on_the_relaxed_bare_face": "each element's outermost atom lies at a depth of 0.0 Å for Na and 1.4 Å for Sb", "hse06_gap_eV": 0.89, "r2scan_rvv10_gap_without_spin_orbit_coupling_eV": 0.99, "spin_orbit_coupling_included": true, "bare_ionisation_energy_eV": 3.04, "bare_electron_affinity_eV": 2.15}, "film": {"formula": "BaO", "space_group": "Fm-3m", "lattice_lengths_A": [5.516, 5.516, 5.516], "face": "(100)", "cells_in_the_ending": 1, "outer_planes_before_relaxing": "BaO, BaO at 2.8 Å", "on_the_relaxed_bare_face": "each element's outermost atom lies at a depth of 0.0 Å for Ba and 0.2 Å for O", "note": "The lattice lengths are the unstrained crystal's, and the bare levels the strained film's.", "hse06_gap_eV": 3.23, "r2scan_rvv10_gap_without_spin_orbit_coupling_eV": 2.27, "spin_orbit_coupling_included": true, "bare_ionisation_energy_eV": 3.86, "bare_electron_affinity_eV": 0.64}, "fit": "5 cells of BaO(100) on 3 of Na₃Sb(0001), with [001] along [11-20], in 72.9 Å² and 130 atoms; the film is strained by −0.2% and −4.0% in the plane and +1.8% along its normal", "values": {"valence_offset_eV": -1.65, "conduction_offset_eV": 0.68, "work_of_separation_J_per_m2": 0.52, "shortest_distance_across_A": 2.27, "interface_dipole_eV": -0.83, "alignment": "straddling (type I), with the lower conduction edge in Na₃Sb and the higher valence edge in Na₃Sb"}, "standard_errors": {}, "definitions": {"valence_offset_eV": "The film's valence edge less the substrate's.", "conduction_offset_eV": "The film's conduction edge less the substrate's.", "work_of_separation_J_per_m2": "The energy to part the interface into two relaxed slabs, with the film still strained.", "shortest_distance_across_A": "The shortest distance between an atom of the substrate and one of the film.", "interface_dipole_eV": "How far joining raises the film's levels against the substrate's, from where a common vacuum level puts them."}, "search": ["the learned potential PET-MAD, with D3's dispersion, relaxed 32 placings, and has a work of separation of 0.62 J/m² for this one", "Na₃Sb ends, before relaxing and in one cell of its face, in Na, NaSb at 1.6 Å", "BaO ends, before relaxing and in one cell of its face, in BaO, BaO at 2.8 Å"], "other_endings": [], "bonding": "shortest distance across 2.27 Å (O–Na, the film's atom first); contacts within 1.17 times their covalent radii and 0.7 Å of both atoms' shortest: O–Na 4.1 per nm² at 2.27–2.37 Å, Ba–Na 1.4 per nm² at 3.45 Å, Ba–Sb 2.7 per nm² at 3.83–3.87 Å", "structure": {"cell_A": [[5.298, 0.0, 0.0], [-2.649, 13.765, 0.0], [0.0, 0.0, 53.76]], "symbols": "Na Na Sb Na Na Na Sb Na Na Na Sb Na Na Na Sb Na Na Na Sb Na Na Na Sb Na Na Na Sb Na Na Na Sb Na Na Na Sb Na Na Na Sb Na Na Na Sb Na Na Na Sb Na Na Na Sb Na Na Na Sb Na Na Na Sb Na Ba O Ba O Ba O Ba O Ba O Ba O Ba O Ba O Ba O Ba O Ba O Ba O Ba O Ba O Ba O Ba O Ba O Ba O Ba O Ba O Ba O Ba O Ba O Ba O Ba O Ba O Ba O Ba O Ba O Ba O Ba O Ba O Ba O Ba O Ba O", "substrate_atoms": 60, "positions_from_the_learned_potential_A": [[0.01, 3.06, 6.51], [0.0, 0.0, 8.07], [2.65, 1.53, 7.91], [0.0, 3.06, 9.58], [2.65, 1.53, 11.1], [0.0, 0.0, 12.66], [-0.0, 3.06, 12.66], [2.65, 1.53, 14.23], [-0.0, 3.06, 15.81], [0.0, 0.0, 17.38], [2.65, 1.53, 17.38], [-0.0, 3.06, 18.95], [2.65, 1.53, 20.52], [0.0, 0.0, 22.09], [-0.0, 3.06, 22.09], [2.65, 1.54, 23.68], [0.0, 2.44, 25.34], [2.66, 13.44, 27.84], [2.65, 1.74, 27.02], [0.01, 3.9, 28.12], [2.66, 7.65, 6.51], [2.65, 4.59, 8.07], [0.0, 6.12, 7.91], [2.65, 7.65, 9.58], [-0.0, 6.12, 11.1], [2.65, 4.59, 12.66], [2.65, 7.65, 12.66], [-0.0, 6.12, 14.23], [2.65, 7.65, 15.81], [2.65, 4.59, 17.38], [-0.0, 6.12, 17.38], [2.65, 7.65, 18.95], [-0.0, 6.12, 20.52], [2.65, 4.59, 22.09], [2.65, 7.65, 22.09], [0.0, 5.99, 23.62], [2.65, 7.74, 25.14], [2.65, 4.69, 26.13], [0.0, 6.48, 26.63], [2.65, 7.52, 28.11], [0.01, 12.24, 6.51], [0.0, 9.18, 8.07], [2.65, 10.71, 7.91], [0.0, 12.23, 9.58], [2.65, 10.71, 11.1], [-0.0, 9.18, 12.66], [-0.0, 12.24, 12.66], [2.65, 10.71, 14.23], [-0.0, 12.24, 15.81], [-0.0, 9.18, 17.38], [2.65, 10.71, 17.38], [-0.0, 12.24, 18.95], [2.65, 10.71, 20.52], [-0.0, 9.18, 22.09], [-0.0, 12.24, 22.09], [2.65, 10.96, 23.61], [0.01, 12.58, 25.63], [0.0, 9.35, 25.33], [2.65, 10.65, 26.63], [0.0, 9.94, 28.15], [0.0, 1.8, 47.25], [0.0, 4.54, 47.08], [0.0, 4.56, 44.46], [0.0, 1.8, 44.53], [0.0, 1.8, 41.64], [0.0, 4.55, 41.64], [0.0, 4.55, 38.83], [0.0, 1.8, 38.83], [0.0, 1.8, 36.03], [0.0, 4.55, 36.03], [0.0, 4.54, 33.21], [0.0, 1.78, 33.25], [2.65, 4.43, 30.38], [-0.0, 4.43, 30.41], [0.0, 7.3, 47.25], [0.0, 10.05, 47.08], [0.0, 10.06, 44.46], [0.0, 7.3, 44.53], [0.0, 7.31, 41.64], [0.0, 10.06, 41.64], [0.0, 10.06, 38.83], [0.0, 7.31, 38.83], [0.0, 7.31, 36.03], [0.0, 10.06, 36.03], [0.0, 10.06, 33.15], [0.0, 7.26, 33.15], [2.65, 10.18, 30.4], [0.0, 9.97, 30.41], [2.65, 4.55, 47.25], [2.65, 7.29, 47.08], [2.65, 7.31, 44.46], [2.65, 4.55, 44.53], [2.65, 4.55, 41.64], [2.65, 7.31, 41.64], [2.65, 7.31, 38.83], [2.65, 4.55, 38.83], [2.65, 4.55, 36.03], [2.65, 7.31, 36.03], [2.65, 7.32, 33.16], [2.65, 4.6, 33.08], [0.0, 7.21, 30.4], [2.65, 7.34, 30.39], [0.0, 12.81, 47.25], [2.65, 1.79, 47.08], [2.65, 1.8, 44.46], [0.0, 12.81, 44.53], [0.0, 12.81, 41.64], [2.65, 1.8, 41.64], [2.65, 1.8, 38.83], [0.0, 12.81, 38.83], [0.0, 12.81, 36.03], [2.65, 1.8, 36.03], [2.65, 1.8, 33.32], [0.0, 12.77, 33.06], [0.0, 1.77, 30.54], [2.65, 1.79, 30.83], [2.65, 10.06, 47.25], [2.65, 12.8, 47.08], [2.65, 12.82, 44.46], [2.65, 10.06, 44.53], [2.65, 10.06, 41.64], [2.65, 12.81, 41.64], [2.65, 12.81, 38.83], [2.65, 10.06, 38.83], [2.65, 10.06, 36.03], [2.65, 12.81, 36.03], [2.65, 12.81, 33.21], [2.65, 10.1, 33.16], [0.0, 12.97, 30.3], [2.65, 12.89, 30.32]], "relaxed_positions_A": [[0.01, 3.06, 6.51], [0.0, 0.0, 8.07], [2.65, 1.53, 7.91], [0.0, 3.06, 9.58], [2.65, 1.53, 11.1], [0.0, 0.0, 12.66], [0.0, 3.06, 12.66], [2.65, 1.53, 14.23], [0.0, 3.06, 15.81], [0.0, 0.0, 17.38], [2.65, 1.53, 17.38], [0.0, 3.06, 18.95], [2.65, 1.53, 20.52], [0.0, 0.0, 22.09], [0.0, 3.06, 22.09], [2.65, 1.55, 23.7], [0.0, 2.44, 25.36], [2.65, 13.49, 27.78], [2.65, 1.73, 27.05], [0.0, 3.92, 28.16], [2.66, 7.65, 6.51], [2.65, 4.59, 8.07], [0.0, 6.12, 7.91], [2.65, 7.65, 9.58], [0.0, 6.12, 11.1], [2.65, 4.59, 12.66], [2.65, 7.65, 12.66], [0.0, 6.12, 14.23], [2.65, 7.65, 15.81], [2.65, 4.59, 17.38], [0.0, 6.12, 17.38], [2.65, 7.65, 18.95], [0.0, 6.12, 20.52], [2.65, 4.59, 22.09], [2.65, 7.65, 22.09], [0.0, 5.99, 23.63], [2.65, 7.74, 25.15], [2.65, 4.69, 26.15], [0.0, 6.5, 26.64], [2.65, 7.53, 28.14], [0.01, 12.24, 6.51], [0.0, 9.18, 8.07], [2.65, 10.71, 7.91], [0.0, 12.23, 9.58], [2.65, 10.71, 11.1], [0.0, 9.18, 12.66], [0.0, 12.24, 12.66], [2.65, 10.71, 14.23], [0.0, 12.24, 15.81], [0.0, 9.18, 17.38], [2.65, 10.71, 17.38], [0.0, 12.24, 18.95], [2.65, 10.71, 20.52], [0.0, 9.18, 22.09], [0.0, 12.24, 22.09], [2.65, 10.96, 23.63], [0.0, 12.58, 25.66], [0.0, 9.37, 25.36], [2.65, 10.63, 26.65], [0.0, 9.96, 28.19], [0.0, 1.79, 47.29], [0.0, 4.53, 47.12], [0.0, 4.55, 44.5], [-0.0, 1.79, 44.57], [0.0, 1.79, 41.68], [0.0, 4.55, 41.68], [0.0, 4.55, 38.87], [0.0, 1.79, 38.87], [0.0, 1.79, 36.07], [0.0, 4.55, 36.07], [0.0, 4.53, 33.25], [0.0, 1.79, 33.27], [2.65, 4.41, 30.44], [0.0, 4.43, 30.47], [0.0, 7.3, 47.29], [0.0, 10.04, 47.12], [0.0, 10.06, 44.5], [-0.0, 7.3, 44.57], [0.0, 7.3, 41.68], [0.0, 10.05, 41.68], [0.0, 10.05, 38.87], [0.0, 7.3, 38.87], [0.0, 7.3, 36.07], [0.0, 10.05, 36.07], [0.0, 10.06, 33.2], [0.0, 7.25, 33.18], [2.65, 10.17, 30.46], [0.0, 9.98, 30.46], [2.65, 4.54, 47.29], [2.65, 7.29, 47.12], [2.65, 7.3, 44.5], [2.65, 4.54, 44.57], [2.65, 4.55, 41.68], [2.65, 7.3, 41.68], [2.65, 7.3, 38.87], [2.65, 4.55, 38.87], [2.65, 4.55, 36.07], [2.65, 7.3, 36.07], [2.65, 7.32, 33.2], [2.65, 4.6, 33.12], [0.0, 7.2, 30.45], [2.65, 7.37, 30.44], [0.0, 12.8, 47.29], [2.65, 1.78, 47.12], [2.65, 1.8, 44.5], [-0.0, 12.8, 44.57], [0.0, 12.8, 41.68], [2.65, 1.79, 41.68], [2.65, 1.79, 38.87], [0.0, 12.8, 38.87], [0.0, 12.8, 36.07], [2.65, 1.79, 36.07], [2.65, 1.78, 33.36], [0.0, 12.75, 33.11], [0.0, 1.76, 30.57], [2.65, 1.79, 30.89], [2.65, 10.05, 47.29], [2.65, 12.79, 47.12], [2.65, 12.81, 44.5], [2.65, 10.05, 44.57], [2.65, 10.05, 41.68], [2.65, 12.8, 41.68], [2.65, 12.8, 38.87], [2.65, 10.05, 38.87], [2.65, 10.05, 36.07], [2.65, 12.8, 36.07], [2.65, 12.81, 33.24], [2.65, 10.09, 33.21], [0.0, 12.97, 30.34], [2.65, 12.89, 30.47]], "largest_force_eV_per_A": 0.071}, "notes_on_the_results": {"warnings": ["The joined cell has rearranged, moving an atom of Na in Na₃Sb by 2.3 Å, and another search could end elsewhere."]}, "run_times": ["structure search with the learned potential PET-MAD and D3 (130 atoms): 162 s on 16 vCPUs (AMD EPYC).", "r²SCAN+rVV10 potentials and edges of a bulk crystal in our DFT code, 2 runs (2 to 8 atoms): 4 to 9 s each on 16 vCPUs (AMD EPYC).", "HSE06 band edges of a bulk crystal in our DFT code, 2 runs (2 to 8 atoms): 5 to 10 s each on 16 vCPUs (AMD EPYC).", "r²SCAN+rVV10 relaxation of a slab in our DFT code, 3 runs (60 to 130 atoms): 36 to 634 s each on 16 vCPUs (AMD EPYC).", "r²SCAN+rVV10 single point of a slab in our DFT code, 3 runs (60 to 130 atoms): 66 to 490 s each on 16 vCPUs (Intel Xeon)."]}